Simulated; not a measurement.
{"formula": "Sr3Sb2", "space_group": "I-42d", "property": "orbital make-up of the electronic states", "method": {"name": "r²SCAN+rVV10, with Löwdin's projections of the states", "program": "our DFT code", "known_error": "In our tests on 61 crystals, our DFT code and VASP agreed within 0.05 eV on a centre and 1 point on a share nine times in ten, but another choice of orbitals often changes a share by 10 to 60% of itself, and typically moves a centre by 0.1 eV, or by 0.3 for an early metal's d and 0.7 for a metal's p."}, "notes": ["Our DFT code projects the states on free atoms' orbitals, made orthogonal by Löwdin's method, and our own script averages over energy, so counts and shares are approximate.", "A shell's centre is the mean energy of the middle 80% of its filled states, over all its element's atoms, and its marks are the means around their 10% and 90% points. Its count includes its share of the bonds, so a formally empty shell has one too.", "Energies are from the valence-band top, and states are counted down to −17 eV. A shell may have gaps between its marks, so its centre is a mean and needn't be a level. Weight in a distant band can pull a mark far out, and the centre too.", "The shares of the highest filled and the lowest empty state are means over any states that are degenerate with them. Those within 0.3 eV can differ, since a flatter band nearby can outweigh that state.", "The rest of the states lies in shells that aren't named, such as most elements' outer s, or in no orbital, as between the atoms. Most metals' empty p shells aren't projected on, so their neighbours' counts and shares take in part of that weight.", "The empty d shell of Sr is projected on for the shares, and not for the counts.", "The d shell of Sr is wide enough to take in part of the neighbours' states, so its weight in the filled states can be too high.", "These states are calculated without spin–orbit coupling, which would split Sb 5p, and could mix or swap the make-up of the band edges.", "The remaining notes are on the crystal's structure and ground state.", "The ground state's band edges weren't searched for again with spin–orbit coupling, so its gap with that may be too wide. The ground state's two gaps alone don't show whether spin–orbit coupling has inverted the bands.", "With spin–orbit coupling a gap in r²SCAN+rVV10 is usually too narrow, unless the bands are inverted, so it needn't be nearer the real one than the gap without."], "caution": "The crystal's structure or ground state is in some doubt; see the notes after the results.", "values": {"filled_shells": {"Sb 5s": {"electrons_per_atom": 1.8, "centre_eV": -8.11, "lower_mark_eV": -8.4, "upper_mark_eV": -7.6}, "Sb 5p": {"electrons_per_atom": 4.9, "centre_eV": -1.23, "lower_mark_eV": -2.3, "upper_mark_eV": -0.5}}, "shares_within_0.3_eV_of_the_valence_band_top_percent": {"Sb 5p": 73, "Sr 4d": 24, "the rest": 3}, "shares_within_0.3_eV_of_the_conduction_band_bottom_percent": {"Sr 4d": 64, "Sb 5p": 12, "Sb 5s": 2, "the rest": 23}, "shares_of_the_highest_filled_state_percent": {"Sb 5p": 79, "Sr 4d": 17, "the rest": 4}, "shares_of_the_lowest_empty_state_percent": {"Sr 4d": 58, "Sb 5s": 7, "Sb 5p": 5, "the rest": 30}}, "structure": {"cell": {"a": 10.021, "c": 29.978}, "sites": [["Sr", "16e", 0.0672, 0.1829, 0.0663], ["Sr", "16e", 0.0721, 0.1881, 0.3916], ["Sr", "16e", 0.0827, 0.1585, 0.7324], ["Sb", "8c", 0, 0, 0.1641], ["Sb", "8d", 0.3795, 0.25, 0.125], ["Sb", "16e", 0.1456, 0.2414, 0.2879]], "relaxed_in": "r²SCAN+rVV10", "starting_structure": "a guess, made by putting other elements into another crystal's structure, and relaxing or resizing it with learned potentials"}, "ground_state": {"method": "r²SCAN+rVV10", "program": "our DFT code", "energy_above_hull_meV_per_atom": 17, "magnetic_order": "none"}, "notes_on_the_results": {"notes": ["The remaining notes are on the crystal's structure and ground state.", "The crystal lies 17 meV per atom above another structure of this formula, one built by analogy with a form of Ca₂CdSb₂, in space group Pnma.", "In r²SCAN+rVV10, a gap as narrow as this crystal's is often half the real one, or less."]}, "run_times": {"this_property": ["Our DFT code, r²SCAN+rVV10 single point with density of states, 2 runs (40 atoms, 3×3×3 k-mesh, 6×6×6 k-mesh for the density of states): 6.5 to 6.7 min each on 16 vCPUs (AMD EPYC).", "Of these, the runs added for the analysis of the shells (methods run: r²SCAN+rVV10) used 1.8 vCPU-hours.", "Of these, the runs added for the analysis of the band edges (methods run: r²SCAN+rVV10) used 1.7 vCPU-hours.", "A calculation may also rest on runs that weren't added for it."]}}